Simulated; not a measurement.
{"series": "Adsorption of N2O on hydroxylated (0001) faces of semiconductors", "what_changes": "the compound", "about": "These values are gathered from the members' own records, and the series may have further members that aren't given here. A pair of members is compared in the methods that have both. The methods disagree on it if two put it in opposite orders, each by more than any stated margin, and it's otherwise too close to tell if one is within that margin. Signs are counted likewise. A percentage is null where the mean size is within the margin. Agreement between methods doesn't show that they're right.", "quantities": [{"quantity": "adsorption energy, in eV", "methods_and_checks": ["Plane-wave PAW DFT, with one adsorbate in a periodic slab's cell. A learned potential proposed the poses, r²SCAN+rVV10 relaxed the best, and the other functionals took its lowest structure, which they relaxed again on metals and left as it was elsewhere, so another form may be lower in them. Each value is for the lowest structure found in which the adsorbate stays whole, counted from the clean slab and the free adsorbate, and is negative for binding. A member that reacted in every start, or in effect in its lowest structure, is missing. Reactions weren't searched for and no barrier was calculated, so a member with no remark on a lower product may be only metastable too. Members can also differ in their cell, as each one's coverage shows, and unlike surfaces in their slab's thickness and in how fully they're ended."], "members": [{"member": "4H-SiC(0001), with one OH on each top Si atom", "note": "1.0 per nm²; hydrogen-bonded; its class is unchecked against measurements", "r²SCAN+rVV10": -0.23, "rev-vdW-DF2": -0.17, "RPBE-D3": -0.18, "HSE06-D3": -0.2, "ωB97M-V": -0.23}, {"member": "GaN(0001), with OH on three in four of the top Ga atoms and H₂O on the rest", "note": "1.0 per nm²; hydrogen-bonded; counted from a metastable form of the clean slab; its class is unchecked against measurements", "r²SCAN+rVV10": -0.28, "rev-vdW-DF2": -0.22, "RPBE-D3": -0.2, "HSE06-D3": -0.25, "ωB97M-V": -0.25}, {"member": "hydroxylated wurtzite ZnO(0001), with 5.6 bridging OH per nm²", "note": "0.9 per nm²; no bond to the surface; its class is unchecked against measurements", "r²SCAN+rVV10": -0.35, "rev-vdW-DF2": -0.19, "RPBE-D3": -0.27, "HSE06-D3": -0.27, "ωB97M-V": -0.34}], "agreement": {"margin": 0.05, "all methods": {"on_each_member's_sign": {"agree": 3, "disagree": 0}, "on_each_pair's_order": {"agree": 0, "disagree": 0, "too_close_to_tell": 3}}, "rev-vdW-DF2 against r²SCAN+rVV10": {"on_each_member's_sign": {"agree": 3, "disagree": 0}, "on_each_pair's_order": {"agree": 0, "disagree": 0, "too_close_to_tell": 3}, "mean_difference": 0.0933, "mean_absolute_difference_as_percent_of_the_mean_size": 32.6, "mean_absolute_difference_in_changes_between_members_as_percent_of_their_mean_size": 83.3}, "RPBE-D3 against r²SCAN+rVV10": {"on_each_member's_sign": {"agree": 3, "disagree": 0}, "on_each_pair's_order": {"agree": 2, "disagree": 0, "too_close_to_tell": 1}, "mean_difference": 0.07, "mean_absolute_difference_as_percent_of_the_mean_size": 24.4, "mean_absolute_difference_in_changes_between_members_as_percent_of_their_mean_size": 25.0}, "HSE06-D3 against r²SCAN+rVV10": {"on_each_member's_sign": {"agree": 3, "disagree": 0}, "on_each_pair's_order": {"agree": 1, "disagree": 0, "too_close_to_tell": 2}, "mean_difference": 0.0467, "mean_absolute_difference_as_percent_of_the_mean_size": 16.3, "mean_absolute_difference_in_changes_between_members_as_percent_of_their_mean_size": 41.7}, "ωB97M-V against r²SCAN+rVV10": {"on_each_member's_sign": {"agree": 3, "disagree": 0}, "on_each_pair's_order": {"agree": 2, "disagree": 0, "too_close_to_tell": 1}, "mean_difference": 0.0133, "mean_absolute_difference_as_percent_of_the_mean_size": 4.7, "mean_absolute_difference_in_changes_between_members_as_percent_of_their_mean_size": 25.0}}}]}